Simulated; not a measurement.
{"series": "Selective deposition: each precursor on a layer of SiMe₂(tBu)(NMe₂) [(tert-butyl)(dimethylamino)dimethylsilane] on bare W(110)", "what_changes": "the precursor", "about": "These values are gathered from the members' own records, and the series may have further members that aren't given here. A pair of members is compared in the methods that have both. The methods disagree on it if two put it in opposite orders, each by more than any stated margin, and it's otherwise too close to tell if one is within that margin. Signs are counted likewise. A percentage is null where the mean size is within the margin. Agreement between methods doesn't show that they're right.", "quantities": [{"quantity": "the whole precursor's adsorption energy on the full layer, in eV", "methods_and_checks": ["Plane-wave PAW DFT on slabs in the DFT code. Learned potentials proposed the structures, r²SCAN+rVV10 converged them, and any other method is a single point on those. Energies have no zero-point terms. Each member has the fastest of its searched reactions, by transition-state theory at 250 °C and 10 Pa, so the sort can change along the series. A product can fall back until its by-product leaves, or until a further step uses it up, which is assumed to take a second. An H atom that splits off an arriving molecule on a metal is assumed not to return. The layer is one packing in a small periodic cell, on an ideal slab, and a missing molecule repeats in every cell. A real layer has a range of gaps, and boundaries and dirt, and can spread aside to make room. A co-reactant can also change it, as by hydrolysing a silane's remaining ligands. So these numbers don't say whether a real film grows. No barrier in a layer has been checked against a measurement. Forty cases on layers were searched again, from another seed and with twice the effort. In r²SCAN+rVV10, 76 bound states moved by 0.06 eV on average (5% of the binding), and three were lower by 0.2 to 0.9 eV. 126 reactions' tops moved by 0.15 eV (13% of their mean distance from the gas's level): 12 were lower by 0.2 to 1.3 eV, and 14 higher by 0.2 to 1.0. So the fastest rate at 250 °C moved over a hundredfold on 17 of 75 faces. Both searches share their potentials and their rules for sites, and can miss the same path. These are calculated steps on ideal slabs, and no forecast of whether or where a film grows, even where the methods agree. A rule that we built on such steps called 22 of 50 published cases of selective deposition rightly (44%), where always saying “no selectivity” gets 25."], "members": [{"member": "Hf(NMe₂)₄ [tetrakis(dimethylamido)hafnium]", "r²SCAN+rVV10": -0.75, "rev-vdW-DF2": -0.63, "optB88-vdW": -0.95}, {"member": "HfCl₄ [hafnium tetrachloride]", "note": "It binds more strongly beyond a barrier to its entry.", "r²SCAN+rVV10": -0.48, "rev-vdW-DF2": -0.45, "optB88-vdW": -0.65}], "agreement": {"margin": 0.1, "all methods": {"on_each_member's_sign": {"agree": 2, "disagree": 0}, "on_each_pair's_order": {"agree": 1, "disagree": 0}}, "rev-vdW-DF2 against r²SCAN+rVV10": {"on_each_member's_sign": {"agree": 2, "disagree": 0}, "on_each_pair's_order": {"agree": 1, "disagree": 0}, "mean_difference": 0.075, "mean_absolute_difference_as_percent_of_the_mean_size": 12.2, "mean_absolute_difference_in_changes_between_members_as_percent_of_their_mean_size": 33.3}, "optB88-vdW against r²SCAN+rVV10": {"on_each_member's_sign": {"agree": 2, "disagree": 0}, "on_each_pair's_order": {"agree": 1, "disagree": 0}, "mean_difference": -0.185, "mean_absolute_difference_as_percent_of_the_mean_size": 30.1, "mean_absolute_difference_in_changes_between_members_as_percent_of_their_mean_size": 11.1}}}, {"quantity": "the energy of the fastest reaction's top on the full layer, from the reactants, in eV", "methods_and_checks": ["Plane-wave PAW DFT on slabs in the DFT code. Learned potentials proposed the structures, r²SCAN+rVV10 converged them, and any other method is a single point on those. Energies have no zero-point terms. Each member has the fastest of its searched reactions, by transition-state theory at 250 °C and 10 Pa, so the sort can change along the series. A product can fall back until its by-product leaves, or until a further step uses it up, which is assumed to take a second. An H atom that splits off an arriving molecule on a metal is assumed not to return. The layer is one packing in a small periodic cell, on an ideal slab, and a missing molecule repeats in every cell. A real layer has a range of gaps, and boundaries and dirt, and can spread aside to make room. A co-reactant can also change it, as by hydrolysing a silane's remaining ligands. So these numbers don't say whether a real film grows. No barrier in a layer has been checked against a measurement. Forty cases on layers were searched again, from another seed and with twice the effort. In r²SCAN+rVV10, 76 bound states moved by 0.06 eV on average (5% of the binding), and three were lower by 0.2 to 0.9 eV. 126 reactions' tops moved by 0.15 eV (13% of their mean distance from the gas's level): 12 were lower by 0.2 to 1.3 eV, and 14 higher by 0.2 to 1.0. So the fastest rate at 250 °C moved over a hundredfold on 17 of 75 faces. Both searches share their potentials and their rules for sites, and can miss the same path. These are calculated steps on ideal slabs, and no forecast of whether or where a film grows, even where the methods agree. A rule that we built on such steps called 22 of 50 published cases of selective deposition rightly (44%), where always saying “no selectivity” gets 25."], "members": [{"member": "Hf(NMe₂)₄ [tetrakis(dimethylamido)hafnium]", "note": "Hf(NMe₂)₄ → C₈H₂₃HfN₄* + H*, by C–H scission. Its product has a HfC₈H₂₃N₄ with no bond to the face or the layer. Whether that would stay wasn't calculated. Somewhere on its path inhibitors have moved across the face, with no barrier calculated for that.", "r²SCAN+rVV10": 1.66, "rev-vdW-DF2": 1.94, "optB88-vdW": 1.7}, {"member": "HfCl₄ [hafnium tetrachloride]", "note": "HfCl₄ → HfCl₃* + Cl*. Its top is a constrained structure, and no saddle. Somewhere on its path inhibitors have moved across the face, with no barrier calculated for that.", "r²SCAN+rVV10": 1.05, "rev-vdW-DF2": 1.25, "optB88-vdW": 0.97}]}, {"quantity": "the whole precursor's adsorption energy on the layer with one molecule missing, in eV", "methods_and_checks": ["Plane-wave PAW DFT on slabs in the DFT code. Learned potentials proposed the structures, r²SCAN+rVV10 converged them, and any other method is a single point on those. Energies have no zero-point terms. Each member has the fastest of its searched reactions, by transition-state theory at 250 °C and 10 Pa, so the sort can change along the series. A product can fall back until its by-product leaves, or until a further step uses it up, which is assumed to take a second. An H atom that splits off an arriving molecule on a metal is assumed not to return. The layer is one packing in a small periodic cell, on an ideal slab, and a missing molecule repeats in every cell. A real layer has a range of gaps, and boundaries and dirt, and can spread aside to make room. A co-reactant can also change it, as by hydrolysing a silane's remaining ligands. So these numbers don't say whether a real film grows. No barrier in a layer has been checked against a measurement. Forty cases on layers were searched again, from another seed and with twice the effort. In r²SCAN+rVV10, 76 bound states moved by 0.06 eV on average (5% of the binding), and three were lower by 0.2 to 0.9 eV. 126 reactions' tops moved by 0.15 eV (13% of their mean distance from the gas's level): 12 were lower by 0.2 to 1.3 eV, and 14 higher by 0.2 to 1.0. So the fastest rate at 250 °C moved over a hundredfold on 17 of 75 faces. Both searches share their potentials and their rules for sites, and can miss the same path. These are calculated steps on ideal slabs, and no forecast of whether or where a film grows, even where the methods agree. A rule that we built on such steps called 22 of 50 published cases of selective deposition rightly (44%), where always saying “no selectivity” gets 25."], "members": [{"member": "Hf(NMe₂)₄ [tetrakis(dimethylamido)hafnium]", "r²SCAN+rVV10": -1.17, "rev-vdW-DF2": -0.71, "optB88-vdW": -0.98}, {"member": "HfCl₄ [hafnium tetrachloride]", "r²SCAN+rVV10": -3.41, "rev-vdW-DF2": -3.01, "optB88-vdW": -3.09}]}, {"quantity": "the energy of the fastest reaction's top on the layer with one molecule missing, from the reactants, in eV", "methods_and_checks": ["Plane-wave PAW DFT on slabs in the DFT code. Learned potentials proposed the structures, r²SCAN+rVV10 converged them, and any other method is a single point on those. Energies have no zero-point terms. Each member has the fastest of its searched reactions, by transition-state theory at 250 °C and 10 Pa, so the sort can change along the series. A product can fall back until its by-product leaves, or until a further step uses it up, which is assumed to take a second. An H atom that splits off an arriving molecule on a metal is assumed not to return. The layer is one packing in a small periodic cell, on an ideal slab, and a missing molecule repeats in every cell. A real layer has a range of gaps, and boundaries and dirt, and can spread aside to make room. A co-reactant can also change it, as by hydrolysing a silane's remaining ligands. So these numbers don't say whether a real film grows. No barrier in a layer has been checked against a measurement. Forty cases on layers were searched again, from another seed and with twice the effort. In r²SCAN+rVV10, 76 bound states moved by 0.06 eV on average (5% of the binding), and three were lower by 0.2 to 0.9 eV. 126 reactions' tops moved by 0.15 eV (13% of their mean distance from the gas's level): 12 were lower by 0.2 to 1.3 eV, and 14 higher by 0.2 to 1.0. So the fastest rate at 250 °C moved over a hundredfold on 17 of 75 faces. Both searches share their potentials and their rules for sites, and can miss the same path. These are calculated steps on ideal slabs, and no forecast of whether or where a film grows, even where the methods agree. A rule that we built on such steps called 22 of 50 published cases of selective deposition rightly (44%), where always saying “no selectivity” gets 25."], "members": [{"member": "Hf(NMe₂)₄ [tetrakis(dimethylamido)hafnium]", "note": "Hf(NMe₂)₄ → C₈H₂₃HfN₄* + H*, by C–H scission.", "rev-vdW-DF2": -0.36, "optB88-vdW": -0.6}, {"member": "HfCl₄ [hafnium tetrachloride]", "note": "HfCl₄ → HfCl₃* + Cl*.", "r²SCAN+rVV10": -2.98, "rev-vdW-DF2": -2.55, "optB88-vdW": -2.55}]}]}